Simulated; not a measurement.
{"formula": "Sr5Sb3Br", "space_group": "P6_3/mcm", "property": "Bader charges", "method": {"name": "r²SCAN+rVV10, with Bader's analysis of the density", "program": "our DFT code", "known_error": "In our tests on over 100 crystals, our DFT code's and VASP's mean charges of an element differed by 0.01 e in the median, and by about 0.3 e at most, in perchlorates, where our DFT code's match a calculation with all the electrons."}, "notes": ["Sites are numbered by element in the order of the structure's list, and are given only where an element's atoms differ by 0.05 e or more.", "A Bader charge is not an oxidation state: in a salt it's usually smaller, and in an alloy it also counts how the atoms share the space.", "Our own script averages the atoms' charges, and gives any maximum of the density on a bond between two like atoms of a non-metal or metalloid to those atoms.", "The values leave out spin–orbit coupling.", "The remaining notes are on the crystal's structure and ground state.", "Without spin–orbit coupling, a narrow gap in r²SCAN+rVV10 of a compound of Sb, Te, Hg or Tl can be too wide as well as too narrow."], "values": {"mean_charges_e": {"Sr": 1.39, "Sb": -2.02, "Br": -0.9}, "charges_of_unlike_sites_e": {"Sr1": 1.35, "Sr2": 1.41}, "mean_basin_volumes_Å3": {"Sr": 21.2, "Sb": 54.0, "Br": 32.5}}, "structure": {"cell": {"a": 9.616, "c": 7.499}, "sites": [["Sr", "4d", "1/3", "2/3", 0], ["Sr", "6g", 0.2623, 0, 0.25], ["Sb", "6g", 0.6094, 0, 0.25], ["Br", "2b", 0, 0, 0]], "relaxed_in": "r²SCAN+rVV10", "starting_structure": "a guess, made by putting other elements into another crystal's structure, and relaxing or resizing it with learned potentials"}, "ground_state": {"method": "r²SCAN+rVV10", "program": "our DFT code", "energy_above_hull_meV_per_atom": 0, "magnetic_order": "none"}, "run_times": {"this_property": ["Our DFT code, r²SCAN+rVV10 single point with Bader charges (18 atoms, 80 k-points): 44 s on 4 vCPUs (Intel Xeon)."]}}